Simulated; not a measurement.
{"series": "Adsorption of trimethylsilyl compounds, Me3SiX, on α-cristobalite SiO₂(101) with 2.4 OSiMe₃ and 2.4 OH per nm², beyond DFT", "what_changes": "the group X", "about": "These values are gathered from the members' own records, and the series may have further members that aren't given here. A pair of members is compared in the methods that have both. The methods disagree on it if two put it in opposite orders, each by more than any stated margin, and it's otherwise too close to tell if one is within that margin. Signs are counted likewise. A percentage is null where the mean size is within the margin. Agreement between methods doesn't show that they're right.", "quantities": [{"quantity": "adsorption energy, in eV", "methods_and_checks": ["Plane-wave PAW DFT, with one adsorbate in a periodic slab's cell. A learned potential proposed the poses, r²SCAN+rVV10 relaxed the best, and the other functionals took its lowest structure, which they relaxed again on metals and left as it was elsewhere, so another form may be lower in them. Each value is for the lowest structure found in which the adsorbate stays whole, counted from the clean slab and the free adsorbate, and is negative for binding. A member that reacted in every start, or in effect in its lowest structure, is missing. Reactions weren't searched for and no barrier was calculated, so a member with no remark on a lower product may be only metastable too. Members can also differ in their cell, as each one's coverage shows, and unlike surfaces in their slab's thickness and in how fully they're ended. The methods beyond DFT are single points on r²SCAN+rVV10's structures. The RPA takes the whole slab and PBEsol's orbitals, and rSE adds renormalised single excitations. A CCSD(T)-corrected value is RPA+rSE's on the slab, or failing that r²SCAN+rVV10's, plus CCSD(T)'s difference from it on a capped cluster."], "members": [{"member": "SiMe3Cl", "note": "0.6 per nm²; no bond to the surface; in r²SCAN+rVV10 its class is unchecked against measurements; in CCSD(T) its class is unchecked against measurements", "CCSD(T)-corrected": -0.38, "RPA+rSE": -0.4, "RPA": -0.24, "r²SCAN+rVV10": -0.4, "rev-vdW-DF2": -0.36, "RPBE-D3": -0.41, "HSE06-D3": -0.47, "ωB97M-V": -0.48}, {"member": "SiMe3(OMe)", "note": "0.6 per nm²; hydrogen-bonded, reaching below the outermost atoms; in r²SCAN+rVV10 its class is unchecked against measurements; its own record has a doubt; in CCSD(T) its class is unchecked against measurements", "CCSD(T)-corrected": -0.56, "RPA+rSE": -0.6, "RPA": -0.37, "r²SCAN+rVV10": -0.61, "rev-vdW-DF2": -0.57, "RPBE-D3": -0.55, "HSE06-D3": -0.67, "ωB97M-V": -0.69}, {"member": "SiMe3(NMe2)", "note": "0.6 per nm²; hydrogen-bonded, reaching below the outermost atoms; in r²SCAN+rVV10 its class is unchecked against measurements; in CCSD(T) its class is unchecked against measurements", "CCSD(T)-corrected": -0.5, "RPA+rSE": -0.58, "RPA": -0.25, "r²SCAN+rVV10": -0.59, "rev-vdW-DF2": -0.46, "RPBE-D3": -0.48, "HSE06-D3": -0.58, "ωB97M-V": -0.68}], "agreement": {"margin": 0.05, "all methods": {"on_each_member's_sign": {"agree": 3, "disagree": 0}, "on_each_pair's_order": {"agree": 1, "disagree": 0, "too_close_to_tell": 2}}, "RPA+rSE against CCSD(T)-corrected": {"on_each_member's_sign": {"agree": 3, "disagree": 0}, "on_each_pair's_order": {"agree": 2, "disagree": 0, "too_close_to_tell": 1}, "mean_difference": -0.0467, "mean_absolute_difference_as_percent_of_the_mean_size": 9.7, "mean_absolute_difference_in_changes_between_members_as_percent_of_their_mean_size": 33.3}, "RPA against CCSD(T)-corrected": {"on_each_member's_sign": {"agree": 3, "disagree": 0}, "on_each_pair's_order": {"agree": 2, "disagree": 0, "too_close_to_tell": 1}, "mean_difference": 0.193, "mean_absolute_difference_as_percent_of_the_mean_size": 40.3, "mean_absolute_difference_in_changes_between_members_as_percent_of_their_mean_size": 61.1}, "r²SCAN+rVV10 against CCSD(T)-corrected": {"on_each_member's_sign": {"agree": 3, "disagree": 0}, "on_each_pair's_order": {"agree": 2, "disagree": 0, "too_close_to_tell": 1}, "mean_difference": -0.0533, "mean_absolute_difference_as_percent_of_the_mean_size": 11.1, "mean_absolute_difference_in_changes_between_members_as_percent_of_their_mean_size": 38.9}, "rev-vdW-DF2 against CCSD(T)-corrected": {"on_each_member's_sign": {"agree": 3, "disagree": 0}, "on_each_pair's_order": {"agree": 3, "disagree": 0}, "mean_difference": 0.0167, "mean_absolute_difference_as_percent_of_the_mean_size": 4.9, "mean_absolute_difference_in_changes_between_members_as_percent_of_their_mean_size": 27.8}, "RPBE-D3 against CCSD(T)-corrected": {"on_each_member's_sign": {"agree": 3, "disagree": 0}, "on_each_pair's_order": {"agree": 3, "disagree": 0}, "mean_difference": 0.0, "mean_absolute_difference_as_percent_of_the_mean_size": 4.2, "mean_absolute_difference_in_changes_between_members_as_percent_of_their_mean_size": 27.8}, "HSE06-D3 against CCSD(T)-corrected": {"on_each_member's_sign": {"agree": 3, "disagree": 0}, "on_each_pair's_order": {"agree": 3, "disagree": 0}, "mean_difference": -0.0933, "mean_absolute_difference_as_percent_of_the_mean_size": 19.4, "mean_absolute_difference_in_changes_between_members_as_percent_of_their_mean_size": 16.7}, "ωB97M-V against CCSD(T)-corrected": {"on_each_member's_sign": {"agree": 3, "disagree": 0}, "on_each_pair's_order": {"agree": 2, "disagree": 0, "too_close_to_tell": 1}, "mean_difference": -0.137, "mean_absolute_difference_as_percent_of_the_mean_size": 28.5, "mean_absolute_difference_in_changes_between_members_as_percent_of_their_mean_size": 44.4}}}]}